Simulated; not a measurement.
{"formula": "Rb4LiAg3F12", "space_group": "Im-3m", "property": "effective masses", "method": {"name": "r²SCAN without spin–orbit coupling or phonons, as the bare bands' conductivity masses, averaged over each edge's carriers at 300 K", "program": "The DFT code and BoltzTraP2 26.3.1", "known_error": "We have no test on magnets, whose masses depend strongly on the functional."}, "notes": ["The distance to the next band is the least at one k-point, among the states within 0.1 eV of the edge.", "The masses are averaged over magnetic domains.", "The moments are held in their order, which a real crystal may have lost at 300 K. Another order, even of nearly the same energy, can halve or double a heavy mass.", "The calculated cell is nearly 8 copies of a smaller one. That folds the bands, so the next band can be the same one, brought from another wavevector.", "The remaining notes are on the crystal's structure and ground state.", "r²SCAN can choose the wrong magnetic order, or give one to a crystal that really has none."], "caution": "Some of these results are doubtful; see the notes after them.", "structure": {"cell": {"a": 8.584}, "sites": [["Rb", "8c", 0.25, 0.25, 0.25], ["Li", "2a", 0, 0, 0], ["Ag", "6b", 0, 0.5, 0.5], ["F", "12d", 0.25, 0, 0.5], ["F", "12e", 0.254, 0, 0]], "relaxed_in": "r²SCAN", "starting_structure": "a guess, made by putting other elements into another crystal's structure, and relaxing or resizing it with learned potentials"}, "values": {"electron_mass_mₑ": 0.76, "electron_density_of_states_mass_mₑ": 2.3, "effective_density_of_conduction_states_at_300_K_per_cm3": 8.7e+19, "distance_to_the_next_conduction_band_of_its_spin_eV": 0.0, "hole_mass_mₑ": 1.3, "hole_density_of_states_mass_mₑ": 1.4, "effective_density_of_valence_states_at_300_K_per_cm3": 4.3e+19, "distance_to_the_next_valence_band_of_its_spin_eV": 0.45}, "ground_state": {"method": "r²SCAN", "program": "dft", "energy_above_hull_meV_per_atom": 1, "magnetic_order": "antiferromagnetic"}, "notes_on_the_results": {"notes": ["The gap of these bands, 0.21 eV, is well under HSE06's, 1.08, so their edges may be other states than the real ones, or have other shapes.", "The remaining notes are on the crystal's structure and ground state.", "In its magnetic order, a distortion strains the crystal by up to 2.7% and shifts atoms by up to 0.07 Å, which is averaged out in the structure that is given.", "Without a U, the gap in r²SCAN of a compound with moments on an open d shell can be several times too narrow."]}, "run_times": {"this_property": ["r²SCAN single point with band energies, 9 runs (40 atoms, 128 k-points, spin-polarised): from 37 s (bands at 1 k-point) to 3.5 min (bands at 238 k-points) on 16 vCPUs (Intel Xeon), summing to 20 min.", "BoltzTraP2, band interpolation and Boltzmann transport (40 atoms, 12 bands, 607 irreducible k-points): 12 s on 4 vCPUs (Intel Xeon).", "Together these used 5.4 vCPU-hours."]}}